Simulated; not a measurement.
{"material": "I4/mcm CuAl₂(110) on Fd-3m C(100)", "family": "metals on semiconductors and insulators", "design": {"substrate": "C", "film": "CuAl2", "fit": 1}, "method": "One abrupt interface between two stoichiometric slabs in vacuum, at 0 K, with the film strained to the substrate. Indices are on the axes of each space group's standard setting. Each crystal was relaxed beforehand in r²SCAN+rVV10 in VASP. The learned potential PET-MAD ranked its faces and endings, and with D3 chose the arrangement, and but for magnetic metals and some other magnets set the film's thinning and inner displacements and each slab's far face, which DFT holds as they are. r²SCAN+rVV10 in our DFT code (PAW, 480 eV, dipole correction) relaxed up to 6 Å on each side of the interface, and the same atoms of each slab alone, for up to three pairs of endings. The values are those of the pair with the highest work of separation less the cost of its two cuts, which is the potential's less what the bare slabs gain in DFT. Band edges are those of the unstrained bulk crystals in HSE06, plus any spin–orbit shift from r²SCAN in VASP, lined up by the atoms' potentials in each slab's middle, and followed to the interface along any field there.", "check_against_measurements": {"summary": "The barriers were compared with published measurements on 249 pairs, whatever face was measured and with a pair's two barriers related by its measured gap, and were 0.45 eV off for electrons and 0.53 for holes (root mean square), with the largest misses on wide gaps. Their differences between two substrates under one metal beat predicting none, though for electrons only narrowly without the gaps of over 5 eV, but those between two metals on one substrate didn't: they were 0.44 eV off against 0.38, though 70% of those measured at 0.2 eV or more had the right sign. The works were compared with those of 62 pairs, mostly from liquid drops on ceramics or glass and then raised by 28% (the median by which the solid metals' calculated surface energies exceed their liquids' measured surface tensions), and were 0.76 J/m² too high on average, most of all on nitrides, SiC and diamond, and their differences were worse than predicting none (1.04 against 0.54 J/m²). The dipole is unchecked. Where two metals' barriers were calculated to differ by 0.65 eV or more, the measured difference was typically a third of that, so a ranking of metals is the calculation's, and may not hold in real contacts. The 25 electron barriers that were calculated at 0.6 eV or less, with 1.5 eV or more for holes, were 0.5 eV too low on average. About a fifth of the library was added after this comparison: most of its magnets, ordered alloys and semimetals, every crystal of over 24 atoms, and those with Pr, Nd or a noble gas. Eleven electron barriers with those metals, seven of them Cr's, were then 0.77 eV off, or 0.43 without Cr on BN, which was 2.2 eV too low. Three more were stopped unfinished.", "properties": {"electron barrier": {"bar": "missed, with an error in a change of substrate of 0.63 eV, against a bar of 0.40 and 1.31 for predicting no change", "least_change_taken_as_resolved": "0.65 eV"}, "hole barrier": {"bar": "missed, with an error in a change of substrate of 0.80 eV, against a bar of 0.40 and 1.71 for predicting no change", "least_change_taken_as_resolved": "0.8 eV"}}, "failed": {"a barrier's change between two metals on one substrate": "an error of 0.44 eV, against a bar of 0.40 and 0.38 for predicting no change", "work of separation": "an error in a change of 1.04 J/m², against a bar of 0.45 and 0.54 for predicting no change"}}, "known_limit": "Against measurements of liquid metals on crystals with a gap, this method's works of separation did worse than predicting no change. They are those of ideal, clean faces, and can be many times the measured ones, above all on diamond, SiC and nitrides. Our DFT code often warns that a k-mesh, which is shifted off Γ, lacks the crystal's symmetry. For 107 bulk crystals with that warning, the HSE06 gaps were within 0.1 eV of VASP's. Its effect on the slabs is untested.", "warnings": ["Nothing tests how far the two crystals would react in time, or whether this interface could be grown. Other faces, endings or oxygen contents can give very different values."], "caution": "Some of these results are doubtful; see the notes after them.", "substrate": {"formula": "C", "space_group": "Fd-3m", "lattice_lengths_A": [3.559, 3.559, 3.559], "face": "(100)", "cells_in_the_ending": 1, "outer_planes_before_relaxing": "C, C at 0.9 Å, C at 1.8 Å, C at 2.7 Å", "hse06_gap_eV": 5.3, "r2scan_rvv10_gap_without_spin_orbit_coupling_eV": 4.34, "spin_orbit_coupling_included": false, "bare_ionisation_energy_eV": 6.58, "bare_electron_affinity_eV": 1.28}, "film": {"formula": "CuAl2", "space_group": "I4/mcm", "lattice_lengths_A": [5.99, 5.99, 4.791], "face": "(110)", "cells_in_the_ending": 1, "outer_planes_before_relaxing": "Al₂, Al at 1.3 Å, Cu₂ at 2.1 Å, Al at 2.9 Å", "on_the_relaxed_bare_face": "each element's outermost atom lies at a depth of 0.0 Å for Al and 2.1 Å for Cu", "note": "The lattice lengths are the unstrained crystal's, and the bare levels the strained film's.", "bare_work_function_eV": 4.56}, "fit": "3 cells of CuAl₂(110) on 10 of C(100), with [1-11] along [011], in 63.3 Å² and 234 atoms; the film is strained by +3.7% and +0.3% in the plane and −1.5% along its normal", "values": {"electron_barrier_eV": 4.53, "hole_barrier_eV": 0.77, "work_of_separation_J_per_m2": 3.21, "shortest_distance_across_A": 1.95, "interface_dipole_eV": -1.25}, "standard_errors": {}, "definitions": {"electron_barrier_eV": "The substrate's conduction edge less the Fermi level.", "hole_barrier_eV": "The Fermi level less the substrate's valence edge.", "work_of_separation_J_per_m2": "The energy to part the interface into two relaxed slabs, with the film still strained.", "shortest_distance_across_A": "The shortest distance between an atom of the substrate and one of the film.", "interface_dipole_eV": "How far joining raises the film's levels against the substrate's, from where a common vacuum level puts them."}, "search": ["the learned potential PET-MAD, with D3's dispersion, relaxed 32 placings of 2 pairs of endings, and has a work of separation of 2.76 J/m² for this one", "C ends, before relaxing and in one cell of its face, in C, C at 0.9 Å, C at 1.8 Å, C at 2.7 Å", "CuAl₂ ends, before relaxing and in one cell of its face, in Al₂, Al at 1.3 Å, Cu₂ at 2.1 Å, Al at 2.9 Å", "the far face of C, away from the interface, is capped with hydrogen, which the count of atoms includes"], "other_endings": ["in the same DFT with CuAl₂ ending in Al, Cu₂ at 0.8 Å, Al at 1.5 Å, Al₂ at 2.9 Å, which ranks 0.71 J/m² behind: electron barrier 4.51 eV, hole barrier 0.79 eV, dipole −1.29 eV and work of separation 2.50 J/m², with a bare work function of 4.50 eV for CuAl₂ and Al–C nearest across (its joined cell's furthest atom, of C, moved 0.53 Å; less sure, for states deep in a bare slab's gap)"], "bonding": "shortest distance across 1.95 Å (Al–C, the film's atom first); contacts within 1.17 times their covalent radii and 0.7 Å of both atoms' shortest: Al–C 15.8 per nm² at 1.95–2.22 Å", "structure": {"cell_A": [[-5.033, 0.0, 0.0], [-2.516, -12.582, 0.0], [0.0, 0.0, 40.32]], "symbols": "C C C C C C C C C C C C C C C C H H C C C C C C C C C C C C C C C C H H C C C C C C C C C C C C C C C C H H C C C C C C C C C C C C C C C C H H C C C C C C C C C C C C C C C C H H C C C C C C C C C C C C C C C C H H C C C C C C C C C C C C C C C C H H C C C C C C C C C C C C C C C C H H C C C C C C C C C C C C C C C C H H C C C C C C C C C C C C C C C C H H Al Cu Cu Al Al Al Al Cu Cu Al Al Al Al Cu Cu Al Al Al Al Cu Cu Al Al Al Al Cu Cu Al Al Al Al Cu Cu Al Al Al Al Cu Cu Al Al Al Al Cu Cu Al Al Al Al Cu Cu Al Al Al", "substrate_atoms": 180, "positions_from_the_learned_potential_A": [[-4.88, -8.81, 7.9], [-5.04, -10.07, 8.74], [-3.78, -10.07, 9.64], [-3.77, -8.81, 10.52], [-5.03, -8.81, 11.41], [-5.03, -10.07, 12.29], [-3.77, -10.07, 13.18], [-3.77, -8.81, 14.07], [-5.03, -8.81, 14.96], [-5.03, -10.07, 15.85], [-3.77, -10.07, 16.74], [-3.76, -8.81, 17.63], [-5.01, -8.8, 18.46], [-5.02, -10.05, 19.31], [-3.86, -10.07, 20.33], [-4.22, -8.83, 21.17], [-5.28, -8.81, 6.89], [-3.88, -8.81, 7.65], [-4.88, -6.29, 7.9], [-5.04, -7.55, 8.74], [-3.78, -7.55, 9.64], [-3.77, -6.29, 10.52], [-5.03, -6.29, 11.41], [-5.03, -7.55, 12.29], [-3.77, -7.55, 13.18], [-3.77, -6.29, 14.07], [-5.03, -6.29, 14.96], [-5.03, -7.55, 15.85], [-3.77, -7.55, 16.74], [-3.77, -6.29, 17.64], [-5.04, -6.27, 18.51], [-5.02, -7.56, 19.32], [-3.87, -7.56, 20.33], [-4.22, -6.27, 21.13], [-5.28, -6.29, 6.89], [-3.88, -6.29, 7.65], [-4.88, -3.77, 7.9], [-5.04, -5.03, 8.74], [-3.78, -5.03, 9.64], [-3.77, -3.77, 10.52], [-5.03, -3.78, 11.41], [-5.03, -5.03, 12.29], [-3.77, -5.03, 13.18], [-3.77, -3.77, 14.07], [-5.03, -3.77, 14.96], [-5.03, -5.03, 15.85], [-3.77, -5.03, 16.74], [-3.78, -3.78, 17.63], [-5.05, -3.74, 18.54], [-5.05, -4.95, 19.42], [-3.79, -5.03, 20.32], [-3.36, -3.78, 21.14], [-5.28, -3.77, 6.89], [-3.88, -3.78, 7.65], [-4.88, -1.26, 7.9], [-5.04, -2.52, 8.74], [-3.78, -2.52, 9.64], [-3.77, -1.26, 10.52], [-5.03, -1.26, 11.41], [-5.03, -2.52, 12.29], [-3.77, -2.52, 13.18], [-3.77, -1.26, 14.07], [-5.03, -1.26, 14.96], [-5.03, -2.52, 15.85], [-3.77, -2.52, 16.74], [-3.79, -1.25, 17.62], [-5.04, -1.26, 18.57], [-5.05, -2.5, 19.49], [-3.7, -2.5, 20.34], [-3.34, -1.24, 21.17], [-5.28, -1.26, 6.89], [-3.88, -1.26, 7.65], [-2.37, -8.81, 7.9], [-2.52, -10.07, 8.74], [-6.29, -10.07, 9.64], [-6.29, -8.81, 10.52], [-2.52, -8.81, 11.41], [-2.52, -10.07, 12.29], [-6.29, -10.07, 13.18], [-6.29, -8.81, 14.07], [-2.52, -8.81, 14.96], [-2.52, -10.07, 15.85], [-6.29, -10.07, 16.74], [-6.3, -8.81, 17.63], [-2.51, -8.82, 18.57], [-2.51, -10.07, 19.49], [-6.19, -10.06, 20.27], [-5.86, -8.83, 21.13], [-2.76, -8.81, 6.89], [-6.39, -8.81, 7.65], [-2.37, -6.29, 7.9], [-2.52, -7.55, 8.74], [-6.29, -7.55, 9.64], [-6.29, -6.29, 10.52], [-2.52, -6.29, 11.41], [-2.52, -7.55, 12.29], [-6.29, -7.55, 13.18], [-1.26, -6.29, 14.07], [-2.52, -6.29, 14.96], [-2.52, -7.55, 15.85], [-6.29, -7.55, 16.74], [-1.26, -6.29, 17.64], [-2.51, -6.32, 18.55], [-2.51, -7.57, 19.5], [-6.19, -7.57, 20.3], [-5.87, -6.31, 21.13], [-2.76, -6.29, 6.89], [-1.36, -6.29, 7.65], [-2.37, -3.77, 7.9], [-2.52, -5.03, 8.74], [-1.26, -5.03, 9.64], [-1.26, -3.77, 10.52], [-2.52, -3.78, 11.41], [-2.52, -5.03, 12.29], [-1.26, -5.03, 13.18], [-1.26, -3.77, 14.07], [-2.52, -3.77, 14.96], [-2.52, -5.03, 15.85], [-1.26, -5.03, 16.74], [-1.26, -3.77, 17.64], [-2.53, -3.8, 18.51], [-2.53, -5.13, 19.42], [-1.28, -5.04, 20.37], [-1.73, -3.76, 21.14], [-2.76, -3.77, 6.89], [-1.36, -3.78, 7.65], [-2.37, -1.26, 7.9], [-2.52, -2.52, 8.74], [-1.26, -2.52, 9.64], [-1.26, -1.26, 10.52], [-2.52, -1.26, 11.41], [-2.52, -2.52, 12.29], [-1.26, -2.52, 13.18], [-1.26, -1.26, 14.07], [-2.52, -1.26, 14.96], [-2.52, -2.52, 15.85], [-1.26, -2.52, 16.74], [-1.25, -1.26, 17.63], [-2.53, -1.26, 18.46], [-2.54, -2.51, 19.33], [-1.37, -2.52, 20.29], [-1.7, -1.24, 21.13], [-2.76, -1.26, 6.89], [-1.36, -1.26, 7.65], [-4.88, -11.32, 7.9], [-5.04, -12.58, 8.74], [-3.78, -12.58, 9.64], [-3.77, -11.32, 10.52], [-5.03, -11.32, 11.41], [-5.03, -12.58, 12.29], [-3.77, -12.58, 13.18], [-3.77, -11.32, 14.07], [-5.03, -11.32, 14.96], [-5.03, -12.58, 15.85], [-3.77, -12.58, 16.74], [-3.76, -11.33, 17.63], [-5.03, -11.33, 18.47], [-2.53, -0.01, 19.31], [-1.37, -0.0, 20.27], [-4.23, -11.34, 21.09], [-5.28, -11.32, 6.89], [-3.88, -11.33, 7.65], [-2.37, -11.32, 7.9], [-2.52, -12.58, 8.74], [-6.29, -12.58, 9.64], [-6.29, -11.32, 10.52], [-2.52, -11.32, 11.41], [0.0, 0.0, 12.29], [-6.29, -12.58, 13.18], [-6.29, -11.32, 14.07], [-2.52, -11.32, 14.96], [0.0, 0.0, 15.85], [-6.29, -12.58, 16.74], [-6.3, -11.32, 17.62], [-2.52, -11.33, 18.57], [-2.53, -12.58, 19.49], [-6.21, -12.58, 20.33], [-5.86, -11.31, 21.09], [-2.76, -11.32, 6.89], [-6.39, -11.33, 7.65], [-4.99, -2.94, 33.43], [-1.22, -0.84, 33.03], [-2.47, -2.94, 33.07], [-3.73, -0.84, 32.38], [-1.19, -2.3, 30.97], [-3.76, -3.58, 30.97], [-3.73, -0.84, 29.63], [-2.47, -2.94, 28.91], [-1.21, -0.84, 28.92], [-4.99, -2.94, 28.19], [-4.98, -0.18, 26.82], [-2.57, -1.44, 26.87], [-4.98, -2.8, 25.52], [-1.29, -0.84, 24.74], [-2.54, -2.87, 24.78], [-3.75, -1.03, 23.37], [-1.25, -2.52, 22.76], [-3.99, -3.67, 22.99], [-2.47, -7.13, 33.43], [-3.73, -5.04, 33.03], [-4.99, -7.14, 33.07], [-1.22, -5.04, 32.38], [-3.71, -6.5, 30.97], [-6.28, -7.78, 30.97], [-1.21, -5.04, 29.63], [-4.99, -7.13, 28.91], [-3.73, -5.04, 28.92], [-2.47, -7.13, 28.19], [-2.42, -4.36, 26.9], [-5.06, -5.71, 26.9], [-2.51, -7.31, 25.5], [-3.74, -5.04, 24.93], [-4.96, -7.2, 24.79], [-1.23, -5.04, 24.43], [-3.55, -6.39, 22.98], [-6.29, -7.53, 22.78], [-4.99, -11.33, 33.43], [-6.25, -9.23, 33.03], [-2.47, -11.33, 33.07], [-3.73, -9.23, 32.38], [-6.23, -10.69, 30.97], [-3.76, -11.97, 30.97], [-3.73, -9.23, 29.63], [-2.47, -11.33, 28.91], [-6.25, -9.23, 28.92], [-4.99, -11.33, 28.19], [-4.88, -8.64, 26.87], [-2.47, -9.91, 26.81], [-5.0, -11.36, 25.42], [-6.14, -9.27, 24.75], [-2.47, -11.35, 24.65], [-3.8, -9.04, 23.35], [-6.4, -10.4, 22.72], [-3.69, -12.2, 22.75]], "relaxed_positions_A": [[-4.88, -8.81, 7.9], [-5.04, -10.07, 8.74], [-3.78, -10.07, 9.64], [-3.77, -8.81, 10.52], [-5.03, -8.81, 11.41], [-5.03, -10.07, 12.29], [-3.77, -10.07, 13.18], [-3.77, -8.81, 14.07], [-5.03, -8.81, 14.96], [-5.03, -10.07, 15.85], [-3.77, -10.07, 16.74], [-3.76, -8.81, 17.63], [-5.02, -8.81, 18.47], [-5.02, -10.06, 19.32], [-3.85, -10.07, 20.33], [-4.2, -8.83, 21.17], [-5.28, -8.81, 6.89], [-3.88, -8.81, 7.65], [-4.88, -6.29, 7.9], [-5.04, -7.55, 8.74], [-3.78, -7.55, 9.64], [-3.77, -6.29, 10.52], [-5.03, -6.29, 11.41], [-5.03, -7.55, 12.29], [-3.77, -7.55, 13.18], [-3.77, -6.29, 14.07], [-5.03, -6.29, 14.96], [-5.03, -7.55, 15.85], [-3.77, -7.55, 16.74], [-3.77, -6.29, 17.64], [-5.03, -6.27, 18.52], [-5.01, -7.56, 19.33], [-3.85, -7.56, 20.34], [-4.19, -6.29, 21.13], [-5.28, -6.29, 6.89], [-3.88, -6.29, 7.65], [-4.88, -3.77, 7.9], [-5.04, -5.03, 8.74], [-3.78, -5.03, 9.64], [-3.77, -3.77, 10.52], [-5.03, -3.78, 11.41], [-5.03, -5.03, 12.29], [-3.77, -5.03, 13.18], [-3.77, -3.77, 14.07], [-5.03, -3.77, 14.96], [-5.03, -5.03, 15.85], [-3.77, -5.03, 16.74], [-3.78, -3.78, 17.64], [-5.04, -3.75, 18.54], [-5.04, -4.96, 19.43], [-3.78, -5.04, 20.32], [-3.36, -3.78, 21.12], [-5.28, -3.77, 6.89], [-3.88, -3.78, 7.65], [-4.88, -1.26, 7.9], [-5.04, -2.52, 8.74], [-3.78, -2.52, 9.64], [-3.77, -1.26, 10.52], [-5.03, -1.26, 11.41], [-5.03, -2.52, 12.29], [-3.77, -2.52, 13.18], [-3.77, -1.26, 14.07], [-5.03, -1.26, 14.96], [-5.03, -2.52, 15.85], [-3.77, -2.52, 16.74], [-3.79, -1.26, 17.62], [-5.04, -1.25, 18.57], [-5.04, -2.5, 19.49], [-3.7, -2.5, 20.34], [-3.34, -1.23, 21.17], [-5.28, -1.26, 6.89], [-3.88, -1.26, 7.65], [-2.37, -8.81, 7.9], [-2.52, -10.07, 8.74], [-6.29, -10.07, 9.64], [-6.29, -8.81, 10.52], [-2.52, -8.81, 11.41], [-2.52, -10.07, 12.29], [-6.29, -10.07, 13.18], [-6.29, -8.81, 14.07], [-2.52, -8.81, 14.96], [-2.52, -10.07, 15.85], [-6.29, -10.07, 16.74], [-6.3, -8.81, 17.63], [-2.51, -8.82, 18.57], [-2.51, -10.07, 19.5], [-6.2, -10.06, 20.28], [-5.86, -8.82, 21.13], [-2.76, -8.81, 6.89], [-6.39, -8.81, 7.65], [-2.37, -6.29, 7.9], [-2.52, -7.55, 8.74], [-6.29, -7.55, 9.64], [-6.29, -6.29, 10.52], [-2.52, -6.29, 11.41], [-2.52, -7.55, 12.29], [-6.29, -7.55, 13.18], [-1.26, -6.29, 14.07], [-2.52, -6.29, 14.96], [-2.52, -7.55, 15.85], [-6.29, -7.55, 16.74], [-1.26, -6.29, 17.64], [-2.51, -6.32, 18.54], [-2.51, -7.56, 19.49], [-6.19, -7.55, 20.29], [-5.85, -6.31, 21.14], [-2.76, -6.29, 6.89], [-1.36, -6.29, 7.65], [-2.37, -3.77, 7.9], [-2.52, -5.03, 8.74], [-1.26, -5.03, 9.64], [-1.26, -3.77, 10.52], [-2.52, -3.78, 11.41], [-2.52, -5.03, 12.29], [-1.26, -5.03, 13.18], [-1.26, -3.77, 14.07], [-2.52, -3.77, 14.96], [-2.52, -5.03, 15.85], [-1.26, -5.03, 16.74], [-1.26, -3.77, 17.64], [-2.52, -3.8, 18.51], [-2.52, -5.11, 19.43], [-1.26, -5.03, 20.37], [-1.7, -3.76, 21.14], [-2.76, -3.77, 6.89], [-1.36, -3.78, 7.65], [-2.37, -1.26, 7.9], [-2.52, -2.52, 8.74], [-1.26, -2.52, 9.64], [-1.26, -1.26, 10.52], [-2.52, -1.26, 11.41], [-2.52, -2.52, 12.29], [-1.26, -2.52, 13.18], [-1.26, -1.26, 14.07], [-2.52, -1.26, 14.96], [-2.52, -2.52, 15.85], [-1.26, -2.52, 16.74], [-1.26, -1.26, 17.63], [-2.53, -1.26, 18.47], [-2.53, -2.51, 19.33], [-1.36, -2.51, 20.28], [-1.69, -1.25, 21.13], [-2.76, -1.26, 6.89], [-1.36, -1.26, 7.65], [-4.88, -11.32, 7.9], [-5.04, -12.58, 8.74], [-3.78, -12.58, 9.64], [-3.77, -11.32, 10.52], [-5.03, -11.32, 11.41], [-5.03, -12.58, 12.29], [-3.77, -12.58, 13.18], [-3.77, -11.32, 14.07], [-5.03, -11.32, 14.96], [-5.03, -12.58, 15.85], [-3.77, -12.58, 16.74], [-3.76, -11.32, 17.63], [-5.03, -11.32, 18.47], [-2.53, -0.01, 19.31], [-1.35, -0.01, 20.28], [-4.21, -11.33, 21.08], [-5.28, -11.32, 6.89], [-3.88, -11.33, 7.65], [-2.37, -11.32, 7.9], [-2.52, -12.58, 8.74], [-6.29, -12.58, 9.64], [-6.29, -11.32, 10.52], [-2.52, -11.32, 11.41], [0.0, 0.0, 12.29], [-6.29, -12.58, 13.18], [-6.29, -11.32, 14.07], [-2.52, -11.32, 14.96], [0.0, 0.0, 15.85], [-6.29, -12.58, 16.74], [-6.3, -11.32, 17.63], [-2.52, -11.33, 18.57], [-2.52, -12.59, 19.49], [-6.22, -12.57, 20.32], [-5.87, -11.31, 21.09], [-2.76, -11.32, 6.89], [-6.39, -11.33, 7.65], [-5.04, -2.94, 33.46], [-1.26, -0.84, 33.06], [-2.52, -2.94, 33.09], [-3.78, -0.84, 32.41], [-1.24, -2.3, 31.0], [-3.8, -3.58, 30.99], [-3.77, -0.84, 29.66], [-2.52, -2.94, 28.94], [-1.26, -0.84, 28.95], [-5.03, -2.94, 28.22], [-5.01, -0.17, 26.88], [-2.58, -1.44, 26.9], [-5.0, -2.81, 25.5], [-1.28, -0.81, 24.8], [-2.53, -2.86, 24.83], [-3.77, -0.97, 23.33], [-1.24, -2.47, 22.74], [-3.95, -3.64, 22.99], [-2.52, -7.13, 33.46], [-3.78, -5.04, 33.06], [-5.04, -7.13, 33.09], [-1.26, -5.04, 32.41], [-3.76, -6.49, 31.0], [-6.32, -7.77, 30.99], [-1.25, -5.03, 29.66], [-5.03, -7.13, 28.94], [-3.77, -5.03, 28.95], [-2.51, -7.13, 28.22], [-2.46, -4.35, 26.91], [-5.09, -5.72, 26.91], [-2.54, -7.26, 25.5], [-3.77, -5.03, 24.93], [-5.02, -7.21, 24.83], [-1.26, -5.03, 24.36], [-3.6, -6.43, 23.0], [-6.31, -7.6, 22.74], [-5.04, -11.32, 33.46], [-6.29, -9.23, 33.06], [-2.52, -11.33, 33.09], [-3.78, -9.23, 32.41], [-6.27, -10.69, 31.0], [-3.8, -11.97, 30.99], [-3.77, -9.23, 29.66], [-2.52, -11.32, 28.94], [-6.29, -9.23, 28.95], [-5.03, -11.33, 28.22], [-4.97, -8.63, 26.9], [-2.54, -9.89, 26.88], [-5.03, -11.33, 25.42], [-6.27, -9.26, 24.8], [-2.52, -11.33, 24.8], [-3.79, -9.1, 23.33], [-6.32, -10.59, 22.85], [-3.75, -12.06, 22.84]], "largest_force_eV_per_A": 0.16}, "notes_on_the_results": {"warnings": ["Alone, the slab of C has states deep in its gap, as a face that isn't fully reconstructed does. Its bare levels, the dipole and the work may therefore be far from a real surface's, and so may the line-up where the crystals hardly bond."]}, "run_times": ["structure search with the learned potential PET-MAD and D3 (234 atoms): 1,080 s on 16 vCPUs (AMD EPYC).", "r²SCAN+rVV10 potentials and edges of a bulk crystal in our DFT code (2 atoms): 7 s on 16 vCPUs (AMD EPYC).", "HSE06 band edges of a bulk crystal in our DFT code (2 atoms): 4 s on 16 vCPUs (AMD EPYC).", "r²SCAN+rVV10 relaxation of a slab in our DFT code, 6 runs (54 to 234 atoms): 41 to 1,383 s each on 16 vCPUs (AMD EPYC, Intel Xeon).", "r²SCAN+rVV10 single point of a slab in our DFT code, 5 runs (54 to 234 atoms): 54 to 516 s each on 16 vCPUs (AMD EPYC)."]}